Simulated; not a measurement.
{"series": "Selective deposition: each precursor on a layer of MeSO₃H [methanesulfonic acid] on bare Cu(111)", "what_changes": "the precursor", "about": "These values are gathered from the members' own records, and the series may have further members that aren't given here. A pair of members is compared in the methods that have both. The methods disagree on it if two put it in opposite orders, each by more than any stated margin, and it's otherwise too close to tell if one is within that margin. Signs are counted likewise. A percentage is null where the mean size is within the margin. Agreement between methods doesn't show that they're right.", "quantities": [{"quantity": "the whole precursor's adsorption energy on the full layer, in eV", "methods_and_checks": ["Plane-wave PAW DFT on slabs in the DFT code. Learned potentials proposed the structures, r²SCAN+rVV10 converged them, and any other method is a single point on those. Energies have no zero-point terms. Each member has the fastest of its searched reactions, by transition-state theory at 250 °C and 10 Pa, so the sort can change along the series. A product can fall back until its by-product leaves, or until a further step uses it up, which is assumed to take a second. An H atom that splits off an arriving molecule on a metal is assumed not to return. The layer is one packing in a small periodic cell, on an ideal slab, and a missing molecule repeats in every cell. A real layer has a range of gaps, and boundaries and dirt, and can spread aside to make room. A co-reactant can also change it, as by hydrolysing a silane's remaining ligands. So these numbers don't say whether a real film grows. No barrier in a layer has been checked against a measurement. Forty cases on layers were searched again, from another seed and with twice the effort. In r²SCAN+rVV10, 76 bound states moved by 0.06 eV on average (5% of the binding), and three were lower by 0.2 to 0.9 eV. 126 reactions' tops moved by 0.15 eV (13% of their mean distance from the gas's level): 12 were lower by 0.2 to 1.3 eV, and 14 higher by 0.2 to 1.0. So the fastest rate at 250 °C moved over a hundredfold on 17 of 75 faces. Both searches share their potentials and their rules for sites, and can miss the same path. These are calculated steps on ideal slabs, and no forecast of whether or where a film grows, even where the methods agree. A rule that we built on such steps called 22 of 50 published cases of selective deposition rightly (44%), where always saying “no selectivity” gets 25."], "members": [{"member": "HfCl₄ [hafnium tetrachloride]", "r²SCAN+rVV10": -1.06, "rev-vdW-DF2": -0.91, "optB88-vdW": -1.12}, {"member": "HfCp(NMe₂)₃ [(cyclopentadienyl)tris(dimethylamido)hafnium]", "r²SCAN+rVV10": -0.74, "rev-vdW-DF2": -0.63, "optB88-vdW": -0.93}, {"member": "Ru(EtCp)₂ [bis(ethylcyclopentadienyl)ruthenium]", "r²SCAN+rVV10": -0.66, "rev-vdW-DF2": -0.58, "optB88-vdW": -0.84}, {"member": "Ru(tmm)(CO)₃ [tricarbonyl(trimethylenemethane)ruthenium]", "r²SCAN+rVV10": -0.5, "rev-vdW-DF2": -0.42, "optB88-vdW": -0.6}]}, {"quantity": "the energy of the fastest reaction's top on the full layer, from the reactants, in eV"}, {"quantity": "the whole precursor's adsorption energy on the layer with one molecule missing, in eV", "methods_and_checks": ["Plane-wave PAW DFT on slabs in the DFT code. Learned potentials proposed the structures, r²SCAN+rVV10 converged them, and any other method is a single point on those. Energies have no zero-point terms. Each member has the fastest of its searched reactions, by transition-state theory at 250 °C and 10 Pa, so the sort can change along the series. A product can fall back until its by-product leaves, or until a further step uses it up, which is assumed to take a second. An H atom that splits off an arriving molecule on a metal is assumed not to return. The layer is one packing in a small periodic cell, on an ideal slab, and a missing molecule repeats in every cell. A real layer has a range of gaps, and boundaries and dirt, and can spread aside to make room. A co-reactant can also change it, as by hydrolysing a silane's remaining ligands. So these numbers don't say whether a real film grows. No barrier in a layer has been checked against a measurement. Forty cases on layers were searched again, from another seed and with twice the effort. In r²SCAN+rVV10, 76 bound states moved by 0.06 eV on average (5% of the binding), and three were lower by 0.2 to 0.9 eV. 126 reactions' tops moved by 0.15 eV (13% of their mean distance from the gas's level): 12 were lower by 0.2 to 1.3 eV, and 14 higher by 0.2 to 1.0. So the fastest rate at 250 °C moved over a hundredfold on 17 of 75 faces. Both searches share their potentials and their rules for sites, and can miss the same path. These are calculated steps on ideal slabs, and no forecast of whether or where a film grows, even where the methods agree. A rule that we built on such steps called 22 of 50 published cases of selective deposition rightly (44%), where always saying “no selectivity” gets 25."], "members": [{"member": "HfCl₄ [hafnium tetrachloride]", "r²SCAN+rVV10": -2.21, "rev-vdW-DF2": -1.85, "optB88-vdW": -2.13}, {"member": "HfCp(NMe₂)₃ [(cyclopentadienyl)tris(dimethylamido)hafnium]", "r²SCAN+rVV10": -0.86, "rev-vdW-DF2": -0.72, "optB88-vdW": -1.06}, {"member": "Ru(EtCp)₂ [bis(ethylcyclopentadienyl)ruthenium]", "r²SCAN+rVV10": -0.84, "rev-vdW-DF2": -0.72, "optB88-vdW": -1.01}, {"member": "Ru(tmm)(CO)₃ [tricarbonyl(trimethylenemethane)ruthenium]", "r²SCAN+rVV10": -0.63, "rev-vdW-DF2": -0.44, "optB88-vdW": -0.75}]}, {"quantity": "the energy of the fastest reaction's top on the layer with one molecule missing, from the reactants, in eV"}]}